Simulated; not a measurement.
{"formula": "La3O3(AsO4)", "space_group": "C2/m", "property": "effective masses", "method": {"name": "r²SCAN without spin–orbit coupling or phonons, as the bare bands' conductivity masses, averaged over each edge's carriers at 300 K", "program": "The DFT code and BoltzTraP2 26.3.1", "known_error": "We have no test on bands as narrow as its holes', whose masses depend strongly on the functional, and whose real carriers often hop as small polarons, while in our tests the electrons' masses of 12 semiconductors were 8% off HSE06's."}, "notes": ["A carrier's mass is the harmonic mean over directions.", "The distance to the next band is the least at one k-point, among the states within 0.1 eV of the edge.", "The remaining notes are on the crystal's structure and ground state.", "The gap in r²SCAN is typically 20 to 30% too narrow, by our tests."], "structure": {"cell": {"a": 13.391, "b": 13.754, "c": 12.674, "beta": 108.67}, "sites": [["La", "4g", 0, 0.1915, 0], ["La", "8j", 0.0039, 0.1747, 0.3132], ["La", "8j", 0.1525, 0.326, 0.5539], ["La", "8j", 0.1775, 0.3439, 0.2278], ["La", "8j", 0.1816, 0.3422, 0.8904], ["As", "4i", 0.1631, 0, 0.8823], ["As", "4i", 0.1671, 0, 0.2606], ["As", "4i", 0.4985, 0, 0.682], ["O", "4h", 0, 0.2163, 0.5], ["O", "4i", 0.0662, 0, 0.3161], ["O", "4i", 0.1928, 0, 0.7617], ["O", "4i", 0.2777, 0, 0.9893], ["O", "4i", 0.279, 0, 0.3737], ["O", "4i", 0.385, 0, 0.7149], ["O", "4i", 0.3968, 0, 0.201], ["O", "8j", 0.002, 0.3975, 0.3901], ["O", "8j", 0.0016, 0.2855, 0.1645], ["O", "8j", 0.0958, 0.1018, 0.8891], ["O", "8j", 0.1587, 0.1022, 0.1842], ["O", "8j", 0.1626, 0.2446, 0.7222], ["O", "8j", 0.1694, 0.274, 0.056], ["O", "8j", 0.173, 0.2514, 0.3877]], "relaxed_in": "r²SCAN", "starting_structure": "a guess, made by putting other elements into another crystal's structure, and relaxing or resizing it with learned potentials"}, "values": {"electron_mass_mₑ": 0.68, "electron_masses_by_direction_mₑ": {"along c": 0.67, "along b": 0.68, "normal to the bc plane": 0.69}, "electron_density_of_states_mass_mₑ": 0.66, "effective_density_of_conduction_states_at_300_K_per_cm3": 1.3e+19, "conduction_bottom_at": "Γ", "distance_to_the_next_conduction_band_eV": 0.55, "hole_mass_mₑ": 6.2, "hole_masses_by_direction_mₑ": {"at 2° from c": 3.6, "at 2° from the normal to the bc plane": 6.2, "along b": 23}, "hole_density_of_states_mass_mₑ": 9.4, "effective_density_of_valence_states_at_300_K_per_cm3": 7.2e+20, "valence_top_at": "Γ", "distance_to_the_next_valence_band_eV": 0.0}, "ground_state": {"method": "r²SCAN", "program": "dft", "energy_above_hull_meV_per_atom": 0, "magnetic_order": "none"}, "notes_on_the_results": {"notes": ["The interpolation failed our checks on a uniform k-mesh of 50 points, so these masses are from one of 144, with any finer points near the band edges."]}, "run_times": {"this_property": ["r²SCAN single point with band energies, 14 runs (66 atoms, 12 k-points): from 8 s (bands at 1 k-point) to 18 min (bands at 320 k-points) on 16 vCPUs, summing to 77 min.", "BoltzTraP2, band interpolation and Boltzmann transport (66 atoms, 20 bands, 376 irreducible k-points): 3 s on 4 vCPUs (AMD EPYC).", "BoltzTraP2, band interpolation and Boltzmann transport (66 atoms, 20 bands, 1,215 irreducible k-points): 53 s on 32 vCPUs (AMD EPYC).", "Together these used 21 vCPU-hours."]}}